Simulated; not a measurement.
{"series": "The slip by 1/2[1 -1 0] on (1 1 1), in the shuffle set in zinc-blende ZnTe, by free carriers", "what_changes": "the free carriers", "about": "These values are gathered from the members' own records, and the series may have further members that aren't given here. A pair of members is compared in the methods that have both. The methods disagree on it if two put it in opposite orders, each by more than any stated margin, and it's otherwise too close to tell if one is within that margin. Signs are counted likewise. A percentage is null where the mean size is within the margin. Agreement between methods doesn't show that they're right.", "quantities": [{"quantity": "the highest energy on the straight path, in mJ/m²", "methods_and_checks": [{"for": ["10×10²⁰ free electrons per cm³", "2×10²⁰ free electrons per cm³", "2×10²⁰ free holes per cm³", "10×10²⁰ free holes per cm³"], "about": "r²SCAN relaxed a member in the DFT code, with plane waves and PAW, and any other functional is a single point on that structure, scaled to its own volume but for HSE06 and TASK. The carriers have a uniform background of opposite charge in place of dopants, in the neutral crystal's lattice. The smearing weakens their binding, and a deep level can draw only on the carriers of this short cell. The energy of slip hasn't been checked against measurements. The effect of strain or of carriers hasn't been checked against measurements."}, {"for": ["none"], "about": "r²SCAN relaxed a member in the DFT code, with plane waves and PAW, and any other functional is a single point on that structure, scaled to its own volume but for HSE06 and TASK. The energy of slip hasn't been checked against measurements."}], "members": [{"member": "10×10²⁰ free electrons per cm³", "r2SCAN": 531.0, "HSE06": 494.0, "PBEsol": 495.0, "LDA": 520.0}, {"member": "2×10²⁰ free electrons per cm³", "r2SCAN": 724.0, "HSE06": 697.0, "PBEsol": 677.0, "LDA": 720.0}, {"member": "none", "r2SCAN": 772.0, "HSE06": 746.0, "PBEsol": 718.0, "LDA": 767.0}, {"member": "2×10²⁰ free holes per cm³", "r2SCAN": 763.0, "HSE06": 736.0, "PBEsol": 714.0, "LDA": 765.0}, {"member": "10×10²⁰ free holes per cm³", "r2SCAN": 721.0, "HSE06": 694.0, "PBEsol": 691.0, "LDA": 745.0}], "agreement": {"margin": 5.0, "all methods": {"on_each_member's_sign": {"agree": 5, "disagree": 0}, "on_each_pair's_order": {"agree": 8, "disagree": 0, "too_close_to_tell": 2}}, "HSE06 against r2SCAN": {"on_each_member's_sign": {"agree": 5, "disagree": 0}, "on_each_pair's_order": {"agree": 9, "disagree": 0, "too_close_to_tell": 1}, "mean_difference": -28.8, "mean_absolute_difference_as_percent_of_the_mean_size": 4.1, "mean_absolute_difference_in_changes_between_members_as_percent_of_their_mean_size": 4.2}, "PBEsol against r2SCAN": {"on_each_member's_sign": {"agree": 5, "disagree": 0}, "on_each_pair's_order": {"agree": 8, "disagree": 0, "too_close_to_tell": 2}, "mean_difference": -43.2, "mean_absolute_difference_as_percent_of_the_mean_size": 6.2, "mean_absolute_difference_in_changes_between_members_as_percent_of_their_mean_size": 11.6}, "LDA against r2SCAN": {"on_each_member's_sign": {"agree": 5, "disagree": 0}, "on_each_pair's_order": {"agree": 8, "disagree": 0, "too_close_to_tell": 2}, "mean_difference": 1.2, "mean_absolute_difference_as_percent_of_the_mean_size": 1.3, "mean_absolute_difference_in_changes_between_members_as_percent_of_their_mean_size": 14.7}}}, {"quantity": "the highest energy on the path that relaxes sideways, in mJ/m²", "methods_and_checks": [{"for": ["10×10²⁰ free electrons per cm³", "2×10²⁰ free electrons per cm³", "2×10²⁰ free holes per cm³", "10×10²⁰ free holes per cm³"], "about": "r²SCAN relaxed a member in the DFT code, with plane waves and PAW, and any other functional is a single point on that structure, scaled to its own volume but for HSE06 and TASK. The carriers have a uniform background of opposite charge in place of dopants, in the neutral crystal's lattice. The smearing weakens their binding, and a deep level can draw only on the carriers of this short cell. The energy of slip hasn't been checked against measurements. The effect of strain or of carriers hasn't been checked against measurements."}, {"for": ["none"], "about": "r²SCAN relaxed a member in the DFT code, with plane waves and PAW, and any other functional is a single point on that structure, scaled to its own volume but for HSE06 and TASK. The energy of slip hasn't been checked against measurements."}], "members": [{"member": "10×10²⁰ free electrons per cm³", "r2SCAN": 404.0, "HSE06": 374.0, "PBEsol": 356.0, "LDA": 368.0}, {"member": "2×10²⁰ free electrons per cm³", "r2SCAN": 632.0, "HSE06": 614.0, "PBEsol": 581.0, "LDA": 615.0}, {"member": "none", "r2SCAN": 688.0, "HSE06": 671.0, "PBEsol": 632.0, "LDA": 673.0}, {"member": "2×10²⁰ free holes per cm³", "r2SCAN": 681.0, "HSE06": 664.0, "PBEsol": 633.0, "LDA": 675.0}, {"member": "10×10²⁰ free holes per cm³", "r2SCAN": 652.0, "HSE06": 634.0, "PBEsol": 619.0, "LDA": 664.0}], "agreement": {"margin": 5.0, "all methods": {"on_each_member's_sign": {"agree": 5, "disagree": 0}, "on_each_pair's_order": {"agree": 9, "disagree": 0, "too_close_to_tell": 1}}, "HSE06 against r2SCAN": {"on_each_member's_sign": {"agree": 5, "disagree": 0}, "on_each_pair's_order": {"agree": 10, "disagree": 0}, "mean_difference": -20.0, "mean_absolute_difference_as_percent_of_the_mean_size": 3.3, "mean_absolute_difference_in_changes_between_members_as_percent_of_their_mean_size": 4.4}, "PBEsol against r2SCAN": {"on_each_member's_sign": {"agree": 5, "disagree": 0}, "on_each_pair's_order": {"agree": 9, "disagree": 0, "too_close_to_tell": 1}, "mean_difference": -47.2, "mean_absolute_difference_as_percent_of_the_mean_size": 7.7, "mean_absolute_difference_in_changes_between_members_as_percent_of_their_mean_size": 7.9}, "LDA against r2SCAN": {"on_each_member's_sign": {"agree": 5, "disagree": 0}, "on_each_pair's_order": {"agree": 9, "disagree": 0, "too_close_to_tell": 1}, "mean_difference": -12.4, "mean_absolute_difference_as_percent_of_the_mean_size": 2.8, "mean_absolute_difference_in_changes_between_members_as_percent_of_their_mean_size": 17.3}}}]}